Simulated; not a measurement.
{"property": "energy of slip along a plane", "host": "ZnS", "host_structure": "wurtzite", "slip": "slip by 1/3[2 -1 -1 0] on (0 0 0 1), in the shuffle set", "series": ["The slip by 1/3[2 -1 -1 0] on (0 0 0 1), in the shuffle set in wurtzite crystals", "Slip in wurtzite ZnS"], "definition": "It's the generalised stacking-fault energy: the excess over the perfect crystal, for each unit of area, as the crystal above a plane slips on that below. Its highest value is the unstable fault energy, and isn't a dislocation's Peierls barrier. On the straight path the atoms and the cell relax only along the normal. Its second half mirrors its first. On the free path they also relax sideways, at right angles to the vector. No atom relaxes along the vector, and the plane keeps its smallest cell, so a lower route may exist. Where the plane has unlike gaps between its layers of atoms, the curve is for one of them, which the structure shows.", "method": "r²SCAN, with plane waves and PAW, in a leaning periodic cell of 16 atoms with no vacuum, and one slip plane in its 25 Å. The learned potential PET-MAD mapped 143 shifts, up to 1.3 Å to either side of the straight path. Its lowest route gave the free path's starts. The plane waves faded out smoothly about a cutoff of 360 eV, with Gaussian smearing of 0.05 eV, and energies are taken to zero width. It was relaxed on 7×7×1 (generalised) k-points, and its energy is on 12×12×1 (generalised). The DFT code's search for lower electronic states ran on each final structure, and included magnetic ones. HSE06, PBEsol and LDA repeated the highest points as single points on r²SCAN's structures, at 300, 300 and 300 eV. The structures were scaled by 0.994 for PBEsol and 0.983 for LDA, which brings the pure host to that functional's own volume. HSE06 took the coarser mesh, and its energies add r²SCAN's change from that to the finer one. There is no spin–orbit coupling, and no vibration or temperature. Neighbours are listed out to 2.85 Å, or to 1.22 times the nearest one's distance if that is more.", "known_errors": "The energy of slip hasn't been checked against measurements. Cells half as long again moved six curves' tops by 0.3% on average. A search on a wider grid, with about four times the points, found no lower unbroken path for any of 20 curves drawn at random.", "geometry_r2SCAN": {"vector_in_the_printed_cells_ang": [-1.904, 3.297, 0.0], "its_length_ang": 3.807, "gap_between_the_atomic_planes_ang": 2.338}, "straight_path": {"highest_energy_mJ_per_m2": {"r2SCAN": 977, "HSE06": 954, "PBEsol": 931, "LDA": 989}, "agreement": "The methods agree on the sign. They span 58, or 6% of their mean size.", "its_share_of_the_vector": 0.5, "steepest_slope_r2SCAN_GPa": 8.63, "curve_r2SCAN": {"share_of_the_vector": [0.071, 0.143, 0.214, 0.286, 0.357, 0.429, 0.5], "energy_mJ_per_m2": [30.1, 121, 274, 482, 713, 904, 977], "restoring_stress_GPa": [2.22, 4.49, 6.72, 8.37, 8.26, 5.23, 0.0], "expansion_along_the_normal_ang": [0.0, -0.01, -0.03, -0.03, -0.02, 0.01, 0.02], "gap_on_the_mesh_eV": [3.1, 3.05, 2.97, 2.84, 2.66, 2.47, 2.38], "shortest_distance_across_the_plane_ang": ["Zn–S 2.34", "Zn–S 2.37", "Zn–S 2.41", "Zn–S 2.49", "Zn–S 2.61", "Zn–S 2.78", "Zn–S 2.96"]}, "at_the_highest_point_r2SCAN": {"on_the_coarser_mesh_mJ_per_m2": 978, "nearest_inequivalent_atoms": [{"element": "Zn", "height_ang": -4.3, "neighbours_ang": "3 S at 2.332, 1 S at 2.347", "bader_charge_e": 0.97}, {"element": "S", "height_ang": -1.95, "neighbours_ang": "4 Zn at 2.346", "bader_charge_e": -0.94}, {"element": "Zn", "height_ang": -1.13, "neighbours_ang": "3 S at 2.346", "bader_charge_e": 1.01}, {"element": "S", "height_ang": 1.13, "neighbours_ang": "3 Zn at 2.356", "bader_charge_e": -1.03}, {"element": "Zn", "height_ang": 1.98, "neighbours_ang": "1 S at 2.338, 3 S at 2.356", "bader_charge_e": 0.96}, {"element": "S", "height_ang": 4.32, "neighbours_ang": "3 Zn at 2.330, 1 Zn at 2.338", "bader_charge_e": -0.97}], "cell_ang": [[3.807, 0.0, 0.0], [1.903, 3.297, 0.0], [-0.952, 1.648, 25.008]], "atoms_ang": ["S 3.807 2.198 1.161", "Zn 1.903 1.099 1.938", "S 1.903 1.099 4.284", "Zn 3.807 2.198 5.061", "S 3.807 2.198 7.407", "Zn 1.903 1.099 8.185", "S 1.903 1.099 10.532", "Zn 3.807 2.198 11.353", "S 2.855 3.846 13.618", "Zn 0.952 2.747 14.467", "S 0.952 2.747 16.805", "Zn 2.855 3.846 17.577", "S 2.855 3.846 19.923", "Zn 0.952 2.747 20.700", "S 0.952 2.747 23.046", "Zn 2.855 3.846 23.823"]}}, "free_path": {"highest_energy_mJ_per_m2": {"r2SCAN": 858, "HSE06": 855, "PBEsol": 809, "LDA": 854}, "agreement": "The methods agree on the sign. They span 49, or 6% of their mean size.", "its_share_of_the_vector": 0.5, "curve_r2SCAN": {"share_of_the_vector": [0.071, 0.143, 0.214, 0.286, 0.357, 0.429, 0.5, 0.571, 0.643, 0.714, 0.786, 0.857, 0.929], "energy_mJ_per_m2": [30.0, 120, 266, 455, 654, 804, 858, 804, 654, 455, 266, 120, 30.0], "restoring_stress_GPa": [2.21, 4.37, 6.3, 7.43, 6.8, 3.92, 0.0, -3.92, -6.8, -7.43, -6.3, -4.37, -2.21], "expansion_along_the_normal_ang": [0.0, -0.02, -0.03, -0.05, -0.07, -0.09, -0.1, -0.09, -0.07, -0.05, -0.03, -0.02, 0.0], "move_to_the_side_ang": [0.02, 0.07, 0.16, 0.28, 0.43, 0.58, 0.67, 0.58, 0.43, 0.28, 0.16, 0.07, 0.02], "gap_on_the_mesh_eV": [3.1, 3.05, 2.97, 2.85, 2.71, 2.6, 2.56, 2.6, 2.71, 2.85, 2.97, 3.05, 3.1], "shortest_distance_across_the_plane_ang": ["Zn–S 2.34", "Zn–S 2.37", "Zn–S 2.41", "Zn–S 2.48", "Zn–S 2.59", "Zn–S 2.75", "Zn–S 2.93", "Zn–S 2.75", "Zn–S 2.59", "Zn–S 2.48", "Zn–S 2.41", "Zn–S 2.37", "Zn–S 2.34"]}, "at_the_highest_point_r2SCAN": {"on_the_coarser_mesh_mJ_per_m2": 858, "nearest_inequivalent_atoms": [{"element": "Zn", "height_ang": -4.21, "neighbours_ang": "3 S at 2.333, 1 S at 2.344", "bader_charge_e": 0.97}, {"element": "S", "height_ang": -1.87, "neighbours_ang": "1 Zn at 2.304, 1 Zn at 2.344, 2 Zn at 2.352", "bader_charge_e": -0.94}, {"element": "Zn", "height_ang": -1.08, "neighbours_ang": "1 S at 2.304, 2 S at 2.352", "bader_charge_e": 1.01}, {"element": "S", "height_ang": 1.08, "neighbours_ang": "1 Zn at 2.333, 2 Zn at 2.377", "bader_charge_e": -1.02}, {"element": "Zn", "height_ang": 1.95, "neighbours_ang": "2 S at 2.333, 2 S at 2.377", "bader_charge_e": 0.94}, {"element": "S", "height_ang": 4.28, "neighbours_ang": "4 Zn at 2.331", "bader_charge_e": -0.97}], "cell_ang": [[3.807, 0.0, 0.0], [1.903, 3.297, 0.0], [-1.531, 1.314, 24.881]], "atoms_ang": ["S 3.874 2.236 1.225", "Zn 1.970 1.137 2.005", "S 1.971 1.138 4.347", "Zn 3.874 2.237 5.127", "S 3.877 2.238 7.470", "Zn 1.975 1.140 8.251", "S 1.917 1.107 10.594", "Zn 3.791 2.189 11.386", "S 2.351 3.555 13.544", "Zn 0.475 2.472 14.410", "S 0.437 2.450 16.742", "Zn 2.340 3.549 17.517", "S 2.342 3.550 19.860", "Zn 0.439 2.451 20.640", "S 0.439 2.451 22.983", "Zn 2.342 3.550 23.763"]}}, "perfect_crystal_r2SCAN": {"space_group": "P6_3mc (186)", "unstrained_cell_to_which_the_indices_refer": {"a_ang": 3.807, "b_ang": 3.807, "c_ang": 6.246, "alpha": 90.0, "beta": 90.0, "gamma": 120.0}, "bulk_modulus_at_fixed_shape_and_sites_GPa": 78, "unstrained_gap_eV": 2.78, "atoms": [{"element": "S", "neighbours_ang": "4 Zn at 2.335", "bader_charge_e": -0.98}, {"element": "Zn", "neighbours_ang": "4 S at 2.335", "bader_charge_e": 0.98}]}, "run_times": ["r²SCAN relaxation of the perfect crystal, in the DFT code (4 atoms): 10 s on 8 vCPUs (AMD EPYC).", "a search of paths of slip on the learned potential PET-MAD (8 atoms): 54 s on 16 vCPUs (AMD EPYC).", "r²SCAN single points of the perfect crystal, in the DFT code (16 atoms): 14 s on 8 vCPUs (Intel Xeon).", "r²SCAN relaxations and single points along a slip, in the DFT code, 3 runs (16 atoms): 68 to 1,109 s each on 16 vCPUs (Intel Xeon).", "HSE06 single points on r²SCAN's structures, in the DFT code (16 atoms): 167 s on 16 vCPUs (Intel Xeon).", "PBEsol search for the perfect crystal's volume, in the DFT code (4 atoms): 4 s on 8 vCPUs (AMD EPYC).", "PBEsol single points on r²SCAN's structures, in the DFT code (16 atoms): 39 s on 16 vCPUs (AMD EPYC 9755).", "LDA search for the perfect crystal's volume, in the DFT code (4 atoms): 4 s on 8 vCPUs (AMD EPYC).", "LDA single points on r²SCAN's structures, in the DFT code (16 atoms): 34 s on 16 vCPUs (AMD EPYC 9755)."]}